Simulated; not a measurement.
{"formula": "La2Ta2O7F2", "space_group": "C2/m", "property": "Raman spectrum", "method": {"name": "harmonic modes at Γ, from force constants, Born charges and Raman tensors by perturbation theory in r²SCAN, with Placzek's formula for a powder's areas at 532 nm and 300 K, off resonance", "program": "The DFT code, with our own scripts for the modes, their symmetries and their areas", "known_error": "In our tests on 40 insulators, half of 110 measured Raman lines were met within 1.4%, and nine in ten within 7%; the line of largest area was the one that is measured strongest in 8 of 10 crystals (whose spectra we took from memory), and no efficiency was set against a measured one."}, "notes": ["Strongest means of largest area. Widths aren't calculated, and a narrow line may stand taller.", "Only a few kinds of bond are examined in naming a mode's motion, so it may also stretch others.", "The values leave out spin–orbit coupling.", "The remaining notes are on the crystal's structure and ground state.", "In a wide-gap oxide of Ti, V, Nb, Ta, Mo or W, the gap in r²SCAN is typically 0 to 15% below the measured edge of absorption, by our tests."], "caution": "Some of these results are doubtful; see the notes after them.", "structure": {"cell": {"a": 15.532, "b": 3.915, "c": 6.719, "beta": 114.54}, "sites": [["La", "4i", 0.2991, 0, 0.3013], ["Ta", "4i", 0.0377, 0, 0.3073], ["O", "2a", 0, 0, 0], ["O", "4i", 0.0823, 0, 0.6634], ["O", "4i", 0.1757, 0, 0.4279], ["O", "4i", 0.4531, 0, 0.6588], ["F", "4i", 0.2884, 0, 0.9193]], "relaxed_in": "r²SCAN", "starting_structure": "a guess, made by putting other elements into another crystal's structure, and relaxing or resizing it with learned potentials"}, "values": {"lines_allowed_by_symmetry": 18, "strongest_line_cm-1": 55, "strongest_line_percent_of_area": 23, "strongest_line_efficiency_1e-9_per_cm_per_sr": 180, "total_efficiency_1e-9_per_cm_per_sr": 810, "lines": [{"frequency_cm-1": 55, "symmetry": "Bg", "area_percent_of_strongest": 100, "kinetic_energy_and_motion": "Ta 93%"}, {"frequency_cm-1": 113, "symmetry": "Ag", "area_percent_of_strongest": 27, "kinetic_energy_and_motion": "La 84%"}, {"frequency_cm-1": 115, "symmetry": "Bg", "area_percent_of_strongest": 14, "kinetic_energy_and_motion": "La 93%"}, {"frequency_cm-1": 138, "symmetry": "Ag", "area_percent_of_strongest": 10, "kinetic_energy_and_motion": "Ta 49%, La 31%, O 16%"}, {"frequency_cm-1": 190, "symmetry": "Ag", "area_percent_of_strongest": 17, "kinetic_energy_and_motion": "La 54%, Ta 18%, O 16%"}, {"frequency_cm-1": 221, "symmetry": "Ag", "area_percent_of_strongest": 1, "kinetic_energy_and_motion": "F 65%, Ta 16%"}, {"frequency_cm-1": 241, "symmetry": "Ag", "area_percent_of_strongest": 6, "kinetic_energy_and_motion": "Ta 54%, O 23%"}, {"frequency_cm-1": 268, "symmetry": "Ag", "area_percent_of_strongest": 17, "kinetic_energy_and_motion": "F 88%"}, {"frequency_cm-1": 280, "symmetry": "Bg", "area_percent_of_strongest": 22, "kinetic_energy_and_motion": "O 86%"}, {"frequency_cm-1": 288, "symmetry": "Ag", "area_percent_of_strongest": 29, "kinetic_energy_and_motion": "O 73%"}, {"frequency_cm-1": 288, "symmetry": "Bg", "area_percent_of_strongest": 7, "kinetic_energy_and_motion": "F 84%"}, {"frequency_cm-1": 308, "symmetry": "Ag", "area_percent_of_strongest": 31, "kinetic_energy_and_motion": "O 79%"}, {"frequency_cm-1": 333, "symmetry": "Bg", "area_percent_of_strongest": 11, "kinetic_energy_and_motion": "O 100%"}, {"frequency_cm-1": 357, "symmetry": "Ag", "area_percent_of_strongest": 10, "kinetic_energy_and_motion": "O 82%"}, {"frequency_cm-1": 473, "symmetry": "Ag", "area_percent_of_strongest": 7, "kinetic_energy_and_motion": "O 96%; stretches Ta–O"}, {"frequency_cm-1": 568, "symmetry": "Bg", "area_percent_of_strongest": 31, "kinetic_energy_and_motion": "O 99%; stretches Ta–O"}, {"frequency_cm-1": 620, "symmetry": "Ag", "area_percent_of_strongest": 35, "kinetic_energy_and_motion": "O 97%; stretches Ta–O"}, {"frequency_cm-1": 715, "symmetry": "Ag", "area_percent_of_strongest": 67, "kinetic_energy_and_motion": "O 98%; stretches Ta–O"}], "optical_modes_by_where_symmetry_allows_them": {"Raman": "12Ag + 6Bg", "infrared": "6Au + 12Bu"}, "mean_electronic_permittivity": 4.07}, "ground_state": {"method": "r²SCAN", "program": "dft", "energy_above_hull_meV_per_atom": 0, "magnetic_order": "none"}, "notes_on_the_results": {"notes": ["The line at 715 cm⁻¹ is 67% as strong as the strongest, so the calculation's error could make them change places.", "In the vibration at 55 cm⁻¹, with the largest move of an atom taken as 0.1 Å, the first-order changes of length include −0.07 to +0.07 Å for Ta–O (1.90 to 2.20 Å long, and changing most at 1.97), −0.02 to +0.02 Å for La–O (2.40 to 2.63 Å long, and changing most at 2.59) and −0.02 to +0.02 Å for La–F (2.49 to 2.50 Å long).", "For the three strongest lines, the sites with at least 15% of the kinetic energy are: Ta (93%) in the Bg line at 55 cm⁻¹; O3 (62%) and O2 (35%) in the Ag line at 715 cm⁻¹; O2 (54%) and O3 (40%) in the Ag line at 620 cm⁻¹. An element's sites are numbered in the structure's order.", "A separate calculation of its harmonic spectrum, by frozen waves, found no imaginary mode at its own wavevectors."]}, "run_times": {"this_property": ["r²SCAN DFPT Γ-point phonons, permittivity and Born charges with their ground state (13 atoms, 48 k-points, further k-points of its own for the field's response): 29 s on 16 vCPUs (AMD EPYC).", "r²SCAN DFPT Raman tensors and χ⁽²⁾ with their ground state (13 atoms, 16 k-points, 108-point k-mesh for the density and further k-points of its own for the field's response): 2.6 min on 16 vCPUs (Intel Xeon).", "Together these used 49 vCPU-minutes."]}}